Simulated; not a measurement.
{"material": "Pnma ThSe₂(001) on R-3m RbLaO₂(0001)", "family": "junctions of semiconductors and insulators", "design": {"substrate": "RbLaO2", "film": "ThSe2", "fit": 1}, "method": "One abrupt interface between two stoichiometric slabs in vacuum, at 0 K, with the film strained to the substrate. Indices are on the axes of each space group's standard setting. Each crystal was relaxed beforehand in r²SCAN+rVV10 in VASP. The learned potential PET-MAD ranked its faces and endings, and with D3 chose the arrangement, and but for magnetic metals and some other magnets set the film's thinning and inner displacements and each slab's far face, which DFT holds as they are. r²SCAN+rVV10 in our DFT code (PAW, 480 eV, dipole correction) relaxed up to 6 Å on each side of the interface, and the same atoms of each slab alone, for up to three pairs of endings. The values are those of the pair with the highest work of separation less the cost of its two cuts, which is the potential's less what the bare slabs gain in DFT. Band edges are those of the unstrained bulk crystals in HSE06, plus any spin–orbit shift from r²SCAN in VASP, lined up by the atoms' potentials in each slab's middle, and followed to the interface along any field there.", "check_against_measurements": {"summary": "The valence offsets were compared with published measurements on 103 pairs, whatever face was measured, and the conduction offsets on 40, many of them derived from measured gaps. They were 0.91 and 0.93 eV off (root mean square). Half of the valence offsets were within 0.38 eV, but 19 missed by over 1 eV, and the worst by 3.9 eV. Sorted afterwards, those with a face that is said to be made neutral by a partly filled plane, or with a warning of a field, did no better than predicting no change, and those with a gap of over 6 eV were about 1.2 eV off. The work and the dipole are unchecked. About a fifth of the library was added after this comparison: most of its magnets, ordered alloys and semimetals, every crystal of over 24 atoms, and those with Pr, Nd or a noble gas.", "properties": {"valence offset": {"bar": "missed, with a mean error in a change of 0.92 eV, against a bar of 0.35 and 1.76 for predicting no change", "least_change_taken_as_resolved": "0.95 eV"}, "conduction offset": {"bar": "missed, with a mean error in a change of 0.70 eV, against a bar of 0.35 and 1.42 for predicting no change", "least_change_taken_as_resolved": "0.95 eV"}}}, "known_limit": "Our DFT code often warns that a k-mesh, which is shifted off Γ, lacks the crystal's symmetry. For 107 bulk crystals with that warning, the HSE06 gaps were within 0.1 eV of VASP's. Its effect on the slabs is untested.", "warnings": ["Nothing tests how far the two crystals would react in time, or whether this interface could be grown. Other faces, endings or oxygen contents can give very different values."], "caution": "Some of these results are doubtful; see the notes after them.", "substrate": {"formula": "RbLaO2", "space_group": "R-3m", "lattice_lengths_A": [3.722, 3.722, 19.47], "face": "(0001)", "cells_in_the_ending": 2, "outer_planes_before_relaxing": "Rb, O₂ at 2.1 Å", "on_the_relaxed_bare_face": "each element's outermost atom lies at a depth of 0.0 Å for Rb, 1.7 Å for O and 2.8 Å for La", "hse06_gap_eV": 4.75, "r2scan_rvv10_gap_without_spin_orbit_coupling_eV": 3.78, "spin_orbit_coupling_included": true, "bare_ionisation_energy_eV": 2.44, "bare_electron_affinity_eV": -2.31}, "film": {"formula": "ThSe2", "space_group": "Pnma", "lattice_lengths_A": [7.611, 4.432, 9.085], "face": "(001)", "cells_in_the_ending": 1, "outer_planes_before_relaxing": "Se, Th at 0.4 Å, Se at 0.9 Å, Se at 2.1 Å", "on_the_relaxed_bare_face": "each element's outermost atom lies at a depth of 0.0 Å for Se and 1.4 Å for Th", "note": "The lattice lengths are the unstrained crystal's, and the bare levels the strained film's.", "hse06_gap_eV": 1.05, "r2scan_rvv10_gap_without_spin_orbit_coupling_eV": 0.93, "spin_orbit_coupling_included": true, "bare_ionisation_energy_eV": 5.98, "bare_electron_affinity_eV": 4.93}, "fit": "3 cells of ThSe₂(001) on 8 of RbLaO₂(0001), with [100] along [1-210], in 96.0 Å² and 186 atoms; the film is strained by −2.2% and −3.0% in the plane and +2.4% along its normal", "values": {"valence_offset_eV": -0.3, "conduction_offset_eV": -4.0, "work_of_separation_J_per_m2": 0.35, "shortest_distance_across_A": 3.47, "interface_dipole_eV": 3.24, "alignment": "staggered (type II), with the lower conduction edge in ThSe₂ and the higher valence edge in RbLaO₂"}, "standard_errors": {"valence_offset_eV": 0.2, "conduction_offset_eV": 0.2, "interface_dipole_eV": 0.2}, "definitions": {"valence_offset_eV": "The film's valence edge less the substrate's.", "conduction_offset_eV": "The film's conduction edge less the substrate's.", "work_of_separation_J_per_m2": "The energy to part the interface into two relaxed slabs, with the film still strained.", "shortest_distance_across_A": "The shortest distance between an atom of the substrate and one of the film.", "interface_dipole_eV": "How far joining raises the film's levels against the substrate's, from where a common vacuum level puts them.", "standard_errors": "Rough allowances for tied endings, a field in a slab, charge in r²SCAN's bands or a semimetal's gap on the k-mesh. They aren't statistical, and leave out the method's own error."}, "search": ["the learned potential PET-MAD, with D3's dispersion, relaxed 32 placings, and has a work of separation of 0.70 J/m² for this one", "RbLaO₂(0001) is made neutral by a partly filled outer plane, and ends, before relaxing and in 2 cells of its face, in Rb, O₂ at 2.1 Å", "ThSe₂ ends, before relaxing and in one cell of its face, in Se, Th at 0.4 Å, Se at 0.9 Å, Se at 2.1 Å"], "other_endings": [], "bonding": "shortest distance across 3.47 Å (Se–Rb, the film's atom first); contacts within 1.17 times their covalent radii and 0.7 Å of both atoms' shortest: Se–Rb 6.3 per nm² at 3.47–3.82 Å", "structure": {"cell_A": [[-7.445, 0.0, 0.0], [0.0, -12.895, 0.0], [0.0, 0.0, 60.48]], "symbols": "Rb O O La La O O Rb Rb O O La La O O Rb Rb O O La La O O Rb Rb O O La La O O Rb Rb O O La La O O Rb Rb O O La La O O Rb Rb O O La La O O Rb Rb O O La La O O Rb Rb O O La La O O Rb Rb O O La La O O Rb Rb O O La La O O Rb Rb O O La La O O Rb Se Th Se Se Th Se Se Th Se Se Th Se Se Th Se Se Th Se Se Th Se Se Th Se Se Th Se Se Th Se Se Th Se Se Th Se Se Th Se Se Th Se Se Th Se Se Th Se Se Th Se Se Th Se Se Th Se Se Th Se Se Th Se Se Th Se Se Th Se Se Th Se Se Th Se Se Th Se Se Th Se Se Th Se Se Th Se Se Th Se", "substrate_atoms": 96, "positions_from_the_learned_potential_A": [[-5.78, -9.78, 7.71], [-7.39, -10.71, 9.67], [-5.7, -7.59, 9.48], [-3.72, -8.59, 10.61], [-0.02, -8.6, 10.84], [-5.54, -9.65, 11.98], [-3.79, -6.49, 11.9], [-5.58, -7.52, 13.95], [-7.44, -10.75, 13.95], [-7.44, -8.6, 16.01], [-3.72, -8.6, 16.01], [-1.86, -9.67, 17.2], [-5.58, -9.67, 17.2], [-5.58, -7.52, 18.39], [-0.0, -10.75, 18.39], [-3.72, -8.6, 20.44], [-7.44, -8.6, 20.44], [-5.6, -9.69, 22.35], [-1.85, -9.64, 22.44], [-0.02, -10.76, 23.7], [-5.59, -7.52, 23.58], [-3.82, -8.61, 24.76], [-7.37, -8.62, 24.74], [-5.69, -9.62, 26.78], [-0.2, -6.56, 7.71], [-1.81, -7.49, 9.67], [-0.12, -4.36, 9.48], [-5.59, -5.37, 10.61], [-1.88, -5.38, 10.84], [-7.41, -6.42, 11.98], [-5.65, -3.26, 11.9], [-7.44, -4.3, 13.95], [-1.86, -7.52, 13.95], [-1.86, -5.37, 16.01], [-5.58, -5.37, 16.01], [-3.72, -6.45, 17.2], [-7.44, -6.45, 17.2], [-0.0, -4.3, 18.39], [-1.86, -7.52, 18.39], [-5.58, -5.37, 20.44], [-1.86, -5.37, 20.44], [-0.02, -6.46, 22.39], [-3.7, -6.45, 22.39], [-1.86, -7.52, 23.85], [-7.42, -4.32, 23.59], [-5.55, -5.37, 24.68], [-1.89, -5.3, 24.69], [-4.81, -5.69, 27.24], [-3.92, -0.11, 7.71], [-5.53, -1.04, 9.67], [-3.84, -10.81, 9.48], [-1.86, -11.82, 10.61], [-5.6, -11.83, 10.84], [-3.68, -12.87, 11.98], [-1.93, -9.71, 11.9], [-3.72, -10.75, 13.95], [-5.58, -1.07, 13.95], [-5.58, -11.82, 16.01], [-1.86, -11.82, 16.01], [-7.44, -0.0, 17.2], [-3.72, -0.0, 17.2], [-3.72, -10.75, 18.39], [-5.58, -1.07, 18.39], [-1.86, -11.82, 20.44], [-5.58, -11.82, 20.44], [-3.75, -0.01, 22.36], [-7.4, -12.87, 22.4], [-5.59, -1.08, 23.75], [-3.73, -10.73, 23.59], [-1.92, -11.86, 24.65], [-5.5, -11.78, 24.83], [-3.5, -12.71, 26.81], [-2.06, -3.34, 7.71], [-3.67, -4.27, 9.67], [-1.98, -1.14, 9.48], [-0.0, -2.15, 10.61], [-3.74, -2.16, 10.84], [-1.82, -3.2, 11.98], [-0.07, -0.04, 11.9], [-1.86, -1.07, 13.95], [-3.72, -4.3, 13.95], [-3.72, -2.15, 16.01], [-7.44, -2.15, 16.01], [-5.58, -3.22, 17.2], [-1.86, -3.22, 17.2], [-1.86, -1.07, 18.39], [-3.72, -4.3, 18.39], [-7.44, -2.15, 20.44], [-3.72, -2.15, 20.44], [-1.86, -3.23, 22.31], [-5.57, -3.2, 22.37], [-3.72, -4.29, 23.57], [-1.85, -1.07, 23.54], [-0.03, -2.19, 24.65], [-3.64, -2.13, 24.77], [-1.67, -3.27, 26.54], [-3.64, -3.83, 52.77], [-4.64, -5.98, 51.28], [-0.18, -5.98, 51.1], [-5.27, -3.83, 49.43], [-0.64, -3.83, 49.06], [-2.78, -5.98, 48.73], [-6.55, -5.98, 47.06], [-4.43, -3.84, 46.67], [-1.52, -3.83, 46.19], [-3.66, -5.99, 44.85], [-0.75, -5.97, 44.37], [-6.09, -3.83, 43.97], [-2.37, -3.83, 42.41], [-4.47, -5.97, 42.02], [-7.39, -5.99, 41.54], [-5.24, -3.83, 40.2], [-0.71, -3.84, 39.72], [-2.81, -5.99, 39.33], [-6.53, -5.99, 37.76], [-4.43, -3.84, 37.37], [-1.52, -3.83, 36.89], [-3.66, -5.99, 35.55], [-0.75, -5.97, 35.07], [-6.09, -3.86, 34.61], [-2.42, -3.85, 33.04], [-4.63, -6.0, 32.75], [-0.0, -6.11, 32.28], [-5.04, -3.89, 30.62], [-0.56, -3.86, 30.65], [-0.93, -5.88, 28.66], [-3.64, -12.42, 52.77], [-4.64, -1.68, 51.28], [-0.18, -1.68, 51.1], [-5.27, -12.42, 49.43], [-0.64, -12.43, 49.06], [-2.78, -1.68, 48.73], [-6.55, -1.69, 47.06], [-4.43, -12.44, 46.67], [-1.52, -12.42, 46.19], [-3.66, -1.69, 44.85], [-0.75, -1.68, 44.37], [-6.09, -12.43, 43.97], [-2.37, -12.43, 42.41], [-4.47, -1.67, 42.02], [-7.39, -1.69, 41.54], [-5.24, -12.42, 40.2], [-0.71, -12.44, 39.72], [-2.81, -1.69, 39.33], [-6.53, -1.69, 37.76], [-4.43, -12.44, 37.37], [-1.52, -12.42, 36.89], [-3.66, -1.69, 35.55], [-0.75, -1.68, 35.07], [-6.08, -12.4, 34.63], [-2.41, -12.41, 33.01], [-4.47, -1.68, 32.66], [-7.28, -1.66, 32.32], [-5.05, -12.37, 30.57], [-0.56, -12.4, 30.58], [-1.97, -1.7, 29.41], [-3.64, -8.13, 52.77], [-4.64, -10.28, 51.28], [-0.18, -10.28, 51.1], [-5.27, -8.13, 49.43], [-0.64, -8.13, 49.06], [-2.78, -10.28, 48.73], [-6.55, -10.28, 47.06], [-4.43, -8.14, 46.67], [-1.52, -8.13, 46.19], [-3.66, -10.29, 44.85], [-0.75, -10.27, 44.37], [-6.09, -8.13, 43.97], [-2.37, -8.13, 42.41], [-4.47, -10.27, 42.02], [-7.39, -10.29, 41.54], [-5.24, -8.12, 40.2], [-0.71, -8.14, 39.72], [-2.81, -10.29, 39.33], [-6.53, -10.28, 37.76], [-4.43, -8.14, 37.37], [-1.52, -8.13, 36.89], [-3.66, -10.29, 35.55], [-0.75, -10.27, 35.07], [-6.08, -8.13, 34.65], [-2.52, -8.14, 32.89], [-4.61, -10.28, 32.71], [-7.43, -10.19, 32.27], [-5.1, -8.13, 30.48], [-0.62, -8.14, 30.37], [-1.34, -10.36, 28.76]], "relaxed_positions_A": [[-5.78, -9.78, 7.71], [-7.39, -10.71, 9.67], [-5.7, -7.59, 9.48], [-3.72, -8.59, 10.61], [-0.02, -8.6, 10.84], [-5.54, -9.65, 11.98], [-3.79, -6.49, 11.9], [-5.58, -7.52, 13.95], [-7.44, -10.75, 13.95], [-7.44, -8.6, 16.01], [-3.72, -8.6, 16.01], [-1.86, -9.67, 17.2], [-5.58, -9.67, 17.2], [-5.58, -7.52, 18.39], [0.0, -10.75, 18.39], [-3.72, -8.6, 20.44], [-7.44, -8.6, 20.44], [-5.62, -9.69, 22.44], [-1.86, -9.63, 22.54], [-0.04, -10.76, 23.76], [-5.61, -7.52, 23.59], [-3.86, -8.53, 24.9], [-7.37, -8.62, 24.81], [-5.74, -9.65, 26.76], [-0.2, -6.56, 7.71], [-1.81, -7.49, 9.67], [-0.12, -4.36, 9.48], [-5.59, -5.37, 10.61], [-1.88, -5.38, 10.84], [-7.41, -6.42, 11.98], [-5.65, -3.26, 11.9], [-7.44, -4.3, 13.95], [-1.86, -7.52, 13.95], [-1.86, -5.37, 16.01], [-5.58, -5.37, 16.01], [-3.72, -6.45, 17.2], [-7.44, -6.45, 17.2], [0.0, -4.3, 18.39], [-1.86, -7.52, 18.39], [-5.58, -5.37, 20.44], [-1.86, -5.37, 20.44], [-0.08, -6.44, 22.5], [-3.69, -6.46, 22.46], [-1.87, -7.52, 23.87], [-7.44, -4.31, 23.71], [-5.55, -5.39, 24.72], [-1.98, -5.3, 24.88], [-4.07, -6.28, 26.79], [-3.92, -0.11, 7.71], [-5.53, -1.04, 9.67], [-3.84, -10.81, 9.48], [-1.86, -11.82, 10.61], [-5.6, -11.83, 10.84], [-3.68, -12.87, 11.98], [-1.93, -9.71, 11.9], [-3.72, -10.75, 13.95], [-5.58, -1.07, 13.95], [-5.58, -11.82, 16.01], [-1.86, -11.82, 16.01], [-7.44, 0.0, 17.2], [-3.72, 0.0, 17.2], [-3.72, -10.75, 18.39], [-5.58, -1.07, 18.39], [-1.86, -11.82, 20.44], [-5.58, -11.82, 20.44], [-3.79, 0.01, 22.45], [-7.4, -12.86, 22.49], [-5.61, -1.07, 23.81], [-3.75, -10.71, 23.65], [-1.95, -11.86, 24.73], [-5.51, -11.76, 24.93], [-3.56, -12.78, 26.77], [-2.06, -3.34, 7.71], [-3.67, -4.27, 9.67], [-1.98, -1.14, 9.48], [-0.0, -2.15, 10.61], [-3.74, -2.16, 10.84], [-1.82, -3.2, 11.98], [-0.07, -0.04, 11.9], [-1.86, -1.07, 13.95], [-3.72, -4.3, 13.95], [-3.72, -2.15, 16.01], [-7.44, -2.15, 16.01], [-5.58, -3.22, 17.2], [-1.86, -3.22, 17.2], [-1.86, -1.07, 18.39], [-3.72, -4.3, 18.39], [-7.44, -2.15, 20.44], [-3.72, -2.15, 20.44], [-1.87, -3.24, 22.41], [-5.61, -3.18, 22.49], [-3.74, -4.28, 23.61], [-1.87, -1.06, 23.56], [-0.09, -2.17, 24.74], [-3.64, -2.09, 24.85], [-1.75, -3.16, 26.62], [-3.58, -3.83, 52.68], [-4.58, -5.98, 51.19], [-0.12, -5.98, 51.02], [-5.21, -3.83, 49.34], [-0.58, -3.83, 48.98], [-2.72, -5.98, 48.64], [-6.48, -5.99, 46.97], [-4.37, -3.85, 46.59], [-1.46, -3.83, 46.1], [-3.6, -5.99, 44.76], [-0.69, -5.98, 44.28], [-6.03, -3.83, 43.89], [-2.31, -3.83, 42.33], [-4.41, -5.97, 41.93], [-7.32, -5.99, 41.45], [-5.18, -3.83, 40.12], [-0.65, -3.84, 39.63], [-2.75, -5.99, 39.24], [-6.47, -5.99, 37.68], [-4.37, -3.85, 37.28], [-1.46, -3.83, 36.8], [-3.6, -5.99, 35.46], [-0.69, -5.98, 34.98], [-6.02, -3.87, 34.56], [-2.32, -3.88, 33.01], [-4.57, -6.01, 32.68], [0.08, -6.1, 32.21], [-5.03, -3.94, 30.6], [-0.54, -3.86, 30.61], [-1.14, -5.88, 28.75], [-3.58, -12.42, 52.68], [-4.58, -1.68, 51.19], [-0.12, -1.69, 51.02], [-5.21, -12.43, 49.34], [-0.58, -12.43, 48.98], [-2.72, -1.68, 48.64], [-6.48, -1.69, 46.97], [-4.37, -12.44, 46.59], [-1.46, -12.43, 46.1], [-3.6, -1.69, 44.76], [-0.69, -1.68, 44.28], [-6.03, -12.43, 43.89], [-2.31, -12.43, 42.33], [-4.41, -1.67, 41.93], [-7.32, -1.69, 41.45], [-5.18, -12.42, 40.12], [-0.65, -12.44, 39.63], [-2.75, -1.69, 39.24], [-6.47, -1.69, 37.68], [-4.37, -12.44, 37.28], [-1.46, -12.43, 36.8], [-3.6, -1.69, 35.46], [-0.69, -1.68, 34.98], [-6.02, -12.39, 34.57], [-2.33, -12.39, 32.98], [-4.32, -1.68, 32.47], [-7.16, -1.66, 32.24], [-5.05, -12.34, 30.55], [-0.57, -12.4, 30.53], [-2.23, -1.7, 29.72], [-3.58, -8.13, 52.68], [-4.58, -10.28, 51.19], [-0.12, -10.28, 51.02], [-5.21, -8.13, 49.34], [-0.58, -8.13, 48.98], [-2.72, -10.28, 48.64], [-6.48, -10.28, 46.97], [-4.37, -8.14, 46.59], [-1.46, -8.13, 46.1], [-3.6, -10.29, 44.76], [-0.69, -10.27, 44.28], [-6.03, -8.13, 43.89], [-2.31, -8.13, 42.33], [-4.41, -10.27, 41.93], [-7.32, -10.29, 41.45], [-5.18, -8.13, 40.12], [-0.65, -8.14, 39.63], [-2.75, -10.29, 39.24], [-6.47, -10.28, 37.68], [-4.37, -8.14, 37.28], [-1.46, -8.13, 36.8], [-3.6, -10.29, 35.46], [-0.69, -10.27, 34.98], [-6.02, -8.14, 34.57], [-2.43, -8.14, 32.86], [-4.56, -10.27, 32.67], [-7.36, -10.2, 32.19], [-5.05, -8.14, 30.51], [-0.58, -8.14, 30.32], [-1.4, -10.36, 28.78]], "largest_force_eV_per_A": 0.057}, "notes_on_the_results": {"warnings": ["Alone, the slab of RbLaO₂ has states deep in its gap, as a face that isn't fully reconstructed does. Its bare levels, the dipole and the work may therefore be far from a real surface's, and so may the line-up where the crystals hardly bond.", "In r²SCAN's narrower gaps the two crystals' bands overlap, so charge that passes between them may make the offsets too small.", "The joined cell has rearranged, moving an atom of Rb in RbLaO₂ by 3.4 Å and an atom of Se in ThSe₂ by 2.0 Å, and another search could end elsewhere.", "Alone, the slab of RbLaO₂ has rearranged, moving an atom of Rb by 3.6 Å, much as in the joined cell. Its bare levels are that slab's, and the work is measured against it.", "Alone, the slab of ThSe₂ has rearranged, moving an atom of Se by 1.4 Å. Its bare levels are that slab's, and the work is measured against it."]}, "run_times": ["structure search with the learned potential PET-MAD and D3 (186 atoms): 379 s on 16 vCPUs (AMD EPYC).", "r²SCAN+rVV10 potentials and edges of a bulk crystal in our DFT code, 2 runs (4 to 12 atoms): 7 to 8 s each on 16 vCPUs (AMD EPYC).", "HSE06 band edges of a bulk crystal in our DFT code, 2 runs (4 to 12 atoms): 8 to 12 s each on 16 vCPUs (AMD EPYC).", "r²SCAN+rVV10 relaxation of a slab in our DFT code, 3 runs (90 to 186 atoms): 128 to 1,984 s each on 16 vCPUs (AMD EPYC).", "r²SCAN+rVV10 single point of a slab in our DFT code, 3 runs (90 to 186 atoms): 70 to 672 s each on 16 vCPUs (AMD EPYC)."]}